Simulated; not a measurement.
{"property": "nucleation of a metal on a surface: a small cluster, flat against heaped", "metal": "Mn", "atoms": 2, "substrate": "β-Si₃N₄(10-10) with 4.5 NH₂ and 4.5 NH per nm²", "series": ["Mn clusters on β-Si₃N₄(10-10) with 4.5 NH₂ and 4.5 NH per nm², by the number of atoms", "Clusters of 2 atoms on β-Si₃N₄(10-10) with 4.5 NH₂ and 4.5 NH per nm², by the metal", "Clusters of 2 Mn atoms, by the substrate"], "slab": "The slab was cut from the bulk crystal, with six planes of Si. Its lowest layers are held at the bulk's places, and their cut bonds are capped with H. Its top was annealed with the learned potential PET-MAD-S 1.6, and r²SCAN+rVV10 then chose among several forms. Its cell has 120 atoms.", "method": "Plane-wave PAW DFT, with a dipole correction, a 2×2 k-mesh and 0.03 eV of Gaussian smearing, from which the energies are extrapolated to none. r²SCAN+rVV10 (cutoff 510 eV) chose the structures. PBEsol (510 eV) and rev-vdW-DF2 (510 eV) relaxed those again wherever they give a value, with no wider search. All are on r²SCAN+rVV10's lattice. HSE06+D3(BJ) (510 eV) gives single points on r²SCAN+rVV10's structures. In the DFT code each final energy had a search for lower electronic states with collinear spins, which doesn't try every magnetic order. There is no spin–orbit, zero-point or thermal term, and no vibrations were calculated. The free atom is in each method's lowest state, which needn't be the real atom's.", "search": "The learned potentials PET-MAD-S v1.6.0 and PET-OMat-S v1.0.0 (with D3) and a third one relaxed 350 random, grown and altered starts, and any that split or came within 4.3 Å of its periodic image was dropped. r²SCAN+rVV10 at 450 eV on a 1×1 k-mesh shifted off Γ began to relax 16 of their low structures, and went on with 6, of which 2 had the full settings. A potential also chose some of the relaxations' steps, but every structure here ends on DFT's own forces (at most 0.06 eV/Å, or 0.08 in the other relaxed methods).", "definitions": "A cluster is heaped if an atom sits on top of others, or stands over 1.2 Å above one and clearly further from the slab, so an upright one counts. Any other is called flat, and can be tilted, puckered or even three-dimensional. Either may be a saddle. One under which a bond of the slab has parted counts apart, as reacted. Reactions, alloying and defects weren't searched for. But for their difference, the energies are of the lower of flat and heaped, and a positive binding is a gain.", "known_errors": "This method missed our own marks against measurements. In r²SCAN+rVV10, dimers' binding on metals had a median error of 47% (0.09 eV; always guessing the measured median gives 34%), too strong in 6 of 14, with the right sign in 10 of 11 changes over 0.1 eV. Lone atoms' binding, nearly all on metals, had a median error of 26% (0.53 eV; always guessing the measured median gives 15%), too strong in 21 of 26, with the right sign in 48 of 62 changes over 0.1 eV. Whether the flat cluster of six is the lower gave the observed wetting in 50 of 59 pairs, and wrongly said 'wets' in 9 and 'does not wet' in 0, while guessing that metals alone are wetted gets 50. No nitride, silica or passivated face was among these. A search of twice the effort from another seed, on 25 random pairs of this sort, ended over 0.1 eV lower for 8 of 129 structures and as much higher for 1 (by at most 1.2 eV, or 11% of that one's binding against free atoms). It found 6 forms that the first hadn't, and missed 3. With a denser mesh (and a metal one layer thicker) or a wider sheet, the binding per atom of 12 clusters of four against free atoms moved by at most 0.09 eV (2%). Heaped less flat moved by at most 0.11 eV (10% of its mean size), but for one case whose new search missed the lowest heap, by 2.0 eV.", "doubts": ["Some of these results are doubtful; see the notes after them."], "note": "Its heaped form reaches 1.4 Å deeper than the flat one, into the surface or a hollow of it, and so isn't a mound on top.", "energies_eV": {"heaped less flat, for the whole cluster (positive if flat is lower)": {"r²SCAN+rVV10": 0.14, "PBEsol": 0.3, "rev-vdW-DF2": 0.33, "HSE06+D3(BJ)": 0.26}, "binding per atom, against lone adatoms": {"r²SCAN+rVV10": 0.34, "PBEsol": 0.51, "rev-vdW-DF2": 0.42, "HSE06+D3(BJ)": 0.23}, "binding of the last atom, against a lone adatom": {"r²SCAN+rVV10": 0.69, "PBEsol": 1.02, "rev-vdW-DF2": 0.84, "HSE06+D3(BJ)": 0.47}, "binding per atom, against free atoms": {"r²SCAN+rVV10": 1.0, "PBEsol": 1.19, "rev-vdW-DF2": 1.03, "HSE06+D3(BJ)": 0.85}}, "agreement_on_the_sign": {"heaped less flat, for the whole cluster (positive if flat is lower)": "all 4 methods agree", "binding per atom, against lone adatoms": "all 4 methods agree"}, "structures_in_r²SCAN+rVV10": {"surface_cell_ang": [[11.56, 0.0], [-1.57, 11.45]], "flat": {"shape": "a line", "raised_atoms": 0, "distances_between_neighbours_ang": [2.71], "each_atom's_nearest_in_the_slab_ang": ["H 2.89, H 3.11, H 3.30", "N 2.17, N 2.18"], "heights_over_the_clean_slab's_highest_atom_but_H_ang": [1.42, 1.0], "largest_move_of_a_slab_atom_but_H_ang": 0.24, "bader_charge_e": 0.1, "atoms'_Hirshfeld_moments_muB": [4.9, -4.6], "moment_of_the_cell_muB": 0.0, "highest_filled_and_lowest_empty_level_on_the_mesh_from_the_vacuum_eV": [-2.77, -2.03], "binding_within_the_cluster_lifted_off_and_frozen_eV": 0.57, "binding_of_that_frozen_cluster_to_the_slab_eV": 1.43, "distance_to_its_periodic_image_ang": 9.2, "atoms_from_its_middle_ang": ["Mn -0.35 -1.29 0.21", "Mn 0.35 1.29 -0.21"], "nearest_slab_atoms_ang": ["N 0.08 3.21 -1.19", "N 2.30 1.44 -1.18", "H 0.77 3.80 -0.73", "H 2.73 2.28 -0.80", "H 2.91 0.67 -0.89", "H -0.83 3.63 -0.92", "H -1.26 -0.81 -2.50", "H 0.64 -2.49 -2.48", "H -2.00 -4.01 -0.67"]}, "heaped": {"shape": "a line", "raised_atoms": 1, "distances_between_neighbours_ang": [2.63], "each_atom's_nearest_in_the_slab_ang": ["H 2.84, H 3.03, H 3.14", "N 2.27, N 2.30, H 2.47"], "heights_over_the_clean_slab's_highest_atom_but_H_ang": [1.24, -0.45], "largest_move_of_a_slab_atom_but_H_ang": 0.09, "bader_charge_e": 0.11, "atoms'_Hirshfeld_moments_muB": [5.1, 4.7], "moment_of_the_cell_muB": 10.0, "highest_filled_and_lowest_empty_level_on_the_mesh_from_the_vacuum_eV": [-2.64, -1.7], "binding_within_the_cluster_lifted_off_and_frozen_eV": 0.6, "binding_of_that_frozen_cluster_to_the_slab_eV": 1.27, "distance_to_its_periodic_image_ang": 10.0, "atoms_from_its_middle_ang": ["Mn 0.62 -0.79 0.85", "Mn -0.62 0.79 -0.85"], "nearest_slab_atoms_ang": ["N 0.43 -0.16 -2.63", "N -1.75 1.75 -2.61", "H 0.98 -0.72 -1.97", "H -2.46 2.27 -2.08", "H -0.14 -3.63 0.13", "N 0.93 2.62 -2.82", "H -2.29 -1.67 0.08", "Si 1.50 1.05 -3.30", "Si -0.70 2.97 -3.30"]}}, "states_in_HSE06+D3(BJ)": {"flat": {"moment_of_the_cell_muB": 0.0, "highest_filled_and_lowest_empty_level_on_the_mesh_from_the_vacuum_eV": [-2.82, -1.89]}, "heaped": {"moment_of_the_cell_muB": 10.0, "highest_filled_and_lowest_empty_level_on_the_mesh_from_the_vacuum_eV": [-2.71, -1.54]}, "clean slab": {"band_edges_from_the_vacuum_on_a_2x2_mesh_through_Gamma_eV": [-5.44, -0.76]}, "D3's_part_of_heaped_less_flat_which_can_jump_with_coordination_eV": -0.14}, "lone_adatom": {"binding_against_the_free_atom_eV": {"r²SCAN+rVV10": 0.66, "PBEsol": 0.68, "rev-vdW-DF2": 0.61, "HSE06+D3(BJ)": 0.62}, "in_r²SCAN+rVV10": {"each_atom's_nearest_in_the_slab_ang": ["N 2.23, H 2.54"], "heights_over_the_clean_slab's_highest_atom_but_H_ang": [0.76], "largest_move_of_a_slab_atom_but_H_ang": 0.13, "bader_charge_e": 0.08, "atoms'_Hirshfeld_moments_muB": [4.9], "moment_of_the_cell_muB": 5.0, "highest_filled_and_lowest_empty_level_on_the_mesh_from_the_vacuum_eV": [-3.31, -1.7]}}, "free_atom's_unpaired_electrons": {"r²SCAN+rVV10": 5.0, "PBEsol": 5.0, "rev-vdW-DF2": 5.0, "HSE06+D3(BJ)": 5.0}, "clean_slab_in_r²SCAN+rVV10": {"band_edges_from_the_vacuum_on_a_2x2_mesh_through_Gamma_eV": [-4.8, -0.71]}, "notes_on_the_results": {"doubts": ["Under the heaped cluster, a slab atom over 4.5 Å away moved by 1.0 Å, so its energy may include a change of the surface itself.", "The program questioned the state or energy of the lone adatom in HSE06+D3(BJ) (dispersion_reference_change), the flat cluster in HSE06+D3(BJ) (dispersion_reference_change) and the heaped cluster in HSE06+D3(BJ) (dispersion_reference_change)."]}, "run_times": ["relaxations with a learned potential, and not DFT, 6 runs (121 to 122 atoms): 1 to 21 s each on one shared H100.", "search for a cluster's structures on the learned potential PET-MAD-S v1.6.0, 2 runs (121 to 122 atoms): 819 to 825 s each on 8 vCPUs (AMD EPYC, Intel Xeon).", "search for a cluster's structures on the learned potential PET-OMat-S v1.0.0, 2 runs (121 to 122 atoms): 662 to 1,056 s each on 8 vCPUs (Intel Xeon).", "r²SCAN+rVV10 points of a first look at a cluster, in the DFT code, 10 runs (121 to 122 atoms): 13 to 25 s each on one H100.", "r²SCAN+rVV10 points of a first look at a cluster (first steps chosen on PET-MAD-S v1.6.0, corrected to them), in the DFT code, 8 runs (121 to 122 atoms): 24 to 29 s each on one H100.", "r²SCAN+rVV10 points of a first look at a cluster (first steps chosen on PET-OMat-S v1.0.0, corrected to them), in the DFT code, 6 runs (121 to 122 atoms): 22 to 26 s each on one H100.", "r²SCAN+rVV10 points that relax a cluster, in the DFT code, 6 runs (121 to 122 atoms): 16 to 62 s each on one H100.", "r²SCAN+rVV10 points that relax a cluster (first steps chosen on PET-OMat-S v1.0.0, corrected to them), in the DFT code, 2 runs (122 atoms): 32 to 46 s each on one H100.", "r²SCAN+rVV10 points that relax a cluster, with the search for lower states, in the DFT code, 3 runs (121 to 122 atoms): 23 to 60 s each on one H100.", "PBEsol points that relax a cluster, with the search for lower states, in the DFT code, 3 runs (121 to 122 atoms): 24 to 63 s each on one H100.", "rev-vdW-DF2 points that relax a cluster, with the search for lower states, in the DFT code, 3 runs (121 to 122 atoms): 24 to 55 s each on one H100.", "HSE06+D3(BJ) single point of a cluster on its slab, with the search for lower states, in the DFT code, 3 runs (121 to 122 atoms): 43 to 82 s each on one H100.", "r²SCAN+rVV10 single points of a cluster lifted off its slab, with the search for lower states, in the DFT code, 2 runs (2 atoms): 10 to 17 s each on one H100.", "r²SCAN+rVV10 relaxation of a clean slab (120 atoms): 208 s on 16 vCPUs (Intel Xeon).", "test of whether clusters break a slab's bonds, on the learned potential PET-MAD-S v1.6.0 (124 atoms): 414 s on 4 vCPUs (AMD EPYC).", "test of whether clusters break a slab's bonds, on the learned potential PET-OMat-S v1.0.0 (124 atoms): 230 s on 4 vCPUs (Intel Xeon).", "drawing of a cluster's random starts, 14 runs (121 to 126 atoms): 3 to 4 s each on 4 vCPUs (AMD EPYC, Intel Xeon).", "r²SCAN+rVV10 points that relax a cluster (first steps chosen on PET-MAD-S v1.6.0, corrected to them), in the DFT code, 2 runs (121 atoms): 34 to 48 s each on one H100.", "r²SCAN+rVV10 points that relax a cluster, with the search for lower states (first steps chosen on PET-MAD-S v1.6.0, corrected to them), in the DFT code (121 atoms): 31 s on one H100.", "PBEsol relaxation of a clean slab, 2 runs (120 atoms): 81 to 234 s each on 16 vCPUs (Intel Xeon).", "rev-vdW-DF2 relaxation of a clean slab, 2 runs (120 atoms): 147 to 148 s each on 16 vCPUs (AMD EPYC, Intel Xeon).", "r²SCAN+rVV10 single point of a clean slab, with the search for lower states, in the DFT code (120 atoms): 169 s on 16 vCPUs (Intel Xeon).", "r²SCAN+rVV10 states of a free atom in the DFT code (1 atoms): 39 s on 8 vCPUs (AMD EPYC).", "r²SCAN+rVV10 single point of a clean slab, for its band edges, in the DFT code (120 atoms): 8 s on one H200.", "PBEsol single point of a clean slab, with the search for lower states, in the DFT code (120 atoms): 57 s on 16 vCPUs (AMD EPYC).", "PBEsol states of a free atom in the DFT code (1 atoms): 24 s on 8 vCPUs (Intel Xeon).", "rev-vdW-DF2 single point of a clean slab, with the search for lower states, in the DFT code (120 atoms): 72 s on 16 vCPUs (AMD EPYC).", "rev-vdW-DF2 states of a free atom in the DFT code (1 atoms): 78 s on 8 vCPUs (Intel Xeon).", "HSE06+D3(BJ) single point of a clean slab, with the search for lower states, in the DFT code (120 atoms): 41 s on one H200.", "HSE06+D3(BJ) states of a free atom in the DFT code (1 atoms): 58 s on 8 vCPUs (Intel Xeon).", "HSE06+D3(BJ) single point of a clean slab, for its band edges, in the DFT code (120 atoms): 10 s on one H200."]}